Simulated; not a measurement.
{"reaction": "MoO2Br2 + SiH4 → Mo(SiH3O)(OH)Br2", "what": "[3+2] addition in the gas: the H–SiH3 bond of SiH4 splits between two oxo ligands, which reduces the Mo.", "about": "One reaction of two uncharged molecules in the gas. The first is a precursor for atomic layer or chemical vapour deposition, a fragment of one or the product of its earlier exchanges, and the other a co-reactant, etchant, by-product or radical that it may meet. Such reactions run where doses overlap, and are only analogues of those on a surface. The reaction was listed by rule, so the same pair may react faster in another way, and its molecules may never have been made. Each is taken as a monomer, though some, such as BH3 and many of Al's, dimerise. Formulas show which atoms are joined, and no multiple bonds.", "method": {"program": "PySCF 2.15.1, in Gaussian basis sets with density fitting. Elements beyond Kr have scalar-relativistic core potentials, and lighter ones no relativity.", "search": "The learned potential OrbMol-v2 searched each molecule's shapes, conformers and spins. It sought the path from random guesses with the bonds half made, and by drawing the free molecules together, and followed each saddle down on both sides. Isomers of one complex are taken to interconvert freely.", "structures": "The lowest few forms of each molecule and the lowest path's saddles were relaxed in ωB97X-D3(BJ), in def2-TZVP with def2-SVP on C and H. So were that path's intermediates, and the reactants' complex and the deepest one where the potential binds them by over 34 kJ/mol, in one whole spin. That functional also gave the harmonic vibrations (by finite differences), the dipoles, the Mayer bond orders and the Hirshfeld charges, whose free atoms are spherical, spin-restricted Hartree–Fock ones.", "energies": "Single points on those structures in def2-TZVPD, with no counterpoise correction. ωB97M-V is the main method, and each molecule has the spin that is lowest in it. Open shells are unrestricted, and so is a singlet saddle, pair's complex or molecule with a partly filled d shell, where ωB97X-D3(BJ) finds that lower. Those states were tested for stability only in that functional, from which the others start. The d⁰ molecules of Cr, Ru and Os were tested too, unless a doubt says otherwise, but are taken as open shells only where all four functionals prefer that by 8 kJ/mol or more, since exact exchange favours it. Other singlet molecules are restricted and untested. r²SCAN has no exact exchange, and usually puts barriers too low. Spin–orbit coupling is left out, but for the levels of free O, OH and halogen atoms, which are from separate first-order PBE0 runs in our DFT code.", "CCSD(T)": "On restricted Hartree–Fock orbitals with a frozen core, in def2-TZVPP, plus MP2's change on going to def2-QZVPP. It isn't extrapolated to a complete basis. Transition metals' outer s and p shells, and the d shells of Ga to Br and In to I, are correlated in these valence bases with no counterpoise correction, which overbinds their saddles and complexes (by up to 26 kJ/mol, or 39%, in a few tests in MP2).", "thermal_terms": "Ideal gases at 1 bar, of rigid rotors with unscaled harmonic vibrations, each in one conformer. The entropy of modes under about 100 cm⁻¹ is damped by Grimme's formula. All the methods share these terms.", "rates": "Transition-state theory from the free reactants over each saddle, with Eckart's tunnelling. That is in series with their meeting, as hard spheres 5 Å across, and with the products' parting, by detailed balance with such a meeting (or for a single product, with its falling apart at kT/h). They're forward rates, in the limit of high pressure, with any complex in a steady state. An error of 10 kJ/mol changes one eightfold at 300 °C. The shared entropies' error can be tenfold too, and isn't in the spread."}, "known_errors": ["Against measurements on small molecules, ωB97M-V missed three of our five marks. Its reaction enthalpies are off by 7 kJ/mol on average (8%) in 27 cases with no transition metal, which passed, and by 20 (24%) in 14 with one, which missed. Its 16 rates of abstraction are off threefold on average, which passed. Its 12 other rates are off twentyfold, and their changes between like cases by 106%, which missed. The worst are its only two of transition metals: Ti(NMe2)4 with NH3 is ten million times too slow, for no known reason, and Fe(CO)4 with H2, which changes spin, 20,000 times too fast. Its 20 activation energies are off by 7 kJ/mol (42%), which missed. In that order CCSD(T), which lacks that Ti case, is off by 6%, 16%, elevenfold, eightfold and 21%. Four more cases have no calculated rate. Nearly all the rates are of silanes and germanes, and none is of Mo, W, Ru, Rh or Ir, nor of an exchange between centres, a silylation, an addition to an oxo or a transfer of O.", "In 47 random cases with a rate, most of them small, a separate search from other random starts gave one over ten times higher in 1 (2%), by 300,000 times, and over ten times lower in 2.", "DFT refines only the potential's lowest saddle for a stage, unless that fails. "], "molecules": {"MoO2Br2": {"spin": "singlet", "charges_e": ["Mo +0.83"], "dipole_D": 1.25, "symmetry_number": 2}, "SiH4": {"spin": "singlet", "reacting_bonds": ["H–Si 1.48 Å, order 0.96"], "dipole_D": 0.0, "symmetry_number": 12}, "Mo(SiH3O)(OH)Br2": {"spin": "triplet", "other_spins_over_it_kJ_mol": {"singlet, as one determinant that mixes spins (⟨S²⟩ is 0.96 in ωB97M-V), so the pure spin's gap can be twice this": {"ωB97M-V": 34.0, "PW6B95-D3(BJ)": 31.1, "PBE0-D3(BJ)": 34.3, "r²SCAN-D4": 40.8}}, "reacting_bonds": ["H–O 0.97 Å, order 0.93", "Si–O 1.67 Å, order 0.98"], "charges_e": ["Mo +0.72", "Si +0.38"], "dipole_D": 1.79, "symmetry_number": 1}}, "the_parted_bond_in_the_product": "H–Si 4.84 Å, order 0.00", "reaction_enthalpy_at_298_K_kJ_mol": {"ωB97M-V": -100.4, "PW6B95-D3(BJ)": -79.0, "PBE0-D3(BJ)": -79.9, "r²SCAN-D4": -34.3, "CCSD(T)": -43.0, "range": "66.1 kJ/mol, 98% of their mean size", "signs": "agree"}, "of_which_zero_point_kJ_mol": 12.9, "reaction_entropy_at_298_K_J_mol_K": -109.3, "ωB97M-V_reaction_free_energy_at_1_bar_kJ_mol": {"100 °C": -58.7, "200 °C": -46.8, "300 °C": -34.9, "400 °C": -23.1}, "paths": [{"whole_spin": "singlet", "tries": 192, "path": "The lowest found. A lower one may exist.", "stages": [{"saddle_between": "the reactants' complex and the product, by descents in DFT", "imaginary_mode_cm-1": "1414i", "enthalpy_over_the_free_reactants_at_298_K_kJ_mol": {"ωB97M-V": 180.0, "PW6B95-D3(BJ)": 160.6, "PBE0-D3(BJ)": 152.7, "r²SCAN-D4": 152.4, "CCSD(T)": 165.6, "range": "27.6 kJ/mol, 17% of their mean size", "signs": "agree"}, "of_which_zero_point_kJ_mol": -0.3, "entropy_at_298_K_J_mol_K": -147.3, "parting": ["H–Si 1.79 Å, order 0.43"], "forming": ["H–O 1.25 Å, order 0.45", "Si–O 1.98 Å, order 0.58"], "other_bonds_between_the_two": ["Mo–Si 3.34 Å, order 0.26", "Mo–H 2.37 Å, order 0.15"], "charge_on_the_first_reactants_atoms_e": -0.05, "structure_Å": "Mo 0.00 0.00 0.00; Br -0.84 1.20 1.87; Br -1.35 -0.31 -1.93; O 1.58 0.56 -0.44; O 0.69 -1.51 0.50; Si 2.59 -2.05 0.46; H 2.57 -2.33 1.91; H 2.25 -3.24 -0.37; H 4.04 -1.77 0.14; H 2.34 -0.39 -0.16"}]}, {"whole_spin": "triplet", "tries": 240, "path": "None was found, which doesn't show that the reaction is slow."}], "rates": {"whole_spin": "singlet", "caution": "Some of these results are doubtful; see the notes after them.", "°C": [100, 200, 300, 400], "log10_rate_constant_cm3_per_molecule_and_s": {"ωB97M-V": [-38.6, -33.5, -30.0, -27.5], "PW6B95-D3(BJ)": [-35.9, -31.3, -28.3, -26.0], "PBE0-D3(BJ)": [-34.8, -30.5, -27.5, -25.4], "r²SCAN-D4": [-34.8, -30.4, -27.5, -25.4], "CCSD(T)": [-36.6, -31.9, -28.7, -26.4], "range": [3.8, 3.1, 2.5, 2.1]}, "ωB97M-V_log10_chance_per_collision": [-29.2, -24.1, -20.7, -18.3], "ωB97M-V_limited_at_300_°C_by": "a saddle", "ωB97M-V_tunnelling_factor_at_the_highest_saddle": [5.5, 2.5, 1.8, 1.5], "notes_on_the_results": {"caution": ["The triplet path has no rate, and may lie lower, so the real rate may be far higher than the one given."]}}, "doubts": ["A single product has to lose its energy in collisions, so at a reactor's low pressure the rate can be far lower, or the product may fall apart in another way.", "Some of these results are doubtful; see the notes after them."], "notes_on_the_results": {"doubts": ["The rate is the singlet path's, which the products in their lowest spins can reach only by a change of spin. That crossing wasn't calculated, and can make it far slower, unless they can first form in that spin at little cost.", "The triplet path has no rate, and may lie lower, so the real rate may be far higher than the one given."]}, "run_times": ["search over shapes, conformers and spins, with the learned potential OrbMol-v2, 3 runs (5 to 10 atoms): 13 to 58 s each on 4 vCPUs (AMD EPYC, Intel Xeon).", "ωB97X-D3(BJ) relaxations and vibrations, and single points in four functionals, in PySCF (5 atoms): 280 s on 8 vCPUs (AMD EPYC).", "ωB97X-D3(BJ) relaxations and vibrations, and single points in four functionals, in PySCF (5 atoms): 24 s on 4 vCPUs (AMD EPYC).", "ωB97X-D3(BJ) relaxations and vibrations, and single points in four functionals, in PySCF (10 atoms): 4,221 s on 16 vCPUs (AMD EPYC).", "search for a reaction's path, with the learned potential OrbMol-v2, 4 runs (10 atoms): 210 to 429 s each on 16 vCPUs (AMD EPYC).", "ωB97X-D3(BJ) saddle search and vibrations, and single points in four functionals, in PySCF (10 atoms): 2,757 s on 8 vCPUs (AMD EPYC).", "CCSD(T) in a triple-zeta basis, and MP2 in that and a quadruple-zeta one, in PySCF (10 atoms): 2,650 s on 16 vCPUs (AMD EPYC).", "CCSD(T) in a triple-zeta basis, and MP2 in that and a quadruple-zeta one, in PySCF (5 atoms): 796 s on 8 vCPUs (AMD EPYC).", "CCSD(T) in a triple-zeta basis, and MP2 in that and a quadruple-zeta one, in PySCF (5 atoms): 38 s on 4 vCPUs (AMD EPYC).", "CCSD(T) in a triple-zeta basis, and MP2 in that and a quadruple-zeta one, in PySCF (10 atoms): 7,033 s on 32 vCPUs (AMD EPYC)."]}